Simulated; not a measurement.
{"material": "Cm ScAl₃N₄(010) [wurtzite (11-20)] on P6₃/mmc Al₅C₃N(0001)", "family": "junctions of semiconductors and insulators", "design": {"substrate": "Al5C3N", "film": "ScAl3N4", "fit": 1}, "method": "One abrupt interface between two stoichiometric slabs in vacuum, at 0 K, with the film strained to the substrate. Indices are on the axes of each space group's standard setting. Each crystal was relaxed beforehand in r²SCAN+rVV10 in VASP. The learned potential PET-MAD ranked its faces and endings, and with D3 chose the arrangement, and but for magnetic metals and some other magnets set the film's thinning and inner displacements and each slab's far face, which DFT holds as they are. r²SCAN+rVV10 in our DFT code (PAW, 480 eV, dipole correction) relaxed up to 6 Å on each side of the interface, and the same atoms of each slab alone, for up to three pairs of endings. The values are those of the pair with the highest work of separation less the cost of its two cuts, which is the potential's less what the bare slabs gain in DFT. Band edges are those of the unstrained bulk crystals in HSE06, plus any spin–orbit shift from r²SCAN in VASP, lined up by the atoms' potentials in each slab's middle, and followed to the interface along any field there.", "check_against_measurements": {"summary": "The valence offsets were compared with published measurements on 103 pairs, whatever face was measured, and the conduction offsets on 40, many of them derived from measured gaps. They were 0.91 and 0.93 eV off (root mean square). Half of the valence offsets were within 0.38 eV, but 19 missed by over 1 eV, and the worst by 3.9 eV. Sorted afterwards, those with a face that is said to be made neutral by a partly filled plane, or with a warning of a field, did no better than predicting no change, and those with a gap of over 6 eV were about 1.2 eV off. The work and the dipole are unchecked. About a fifth of the library was added after this comparison: most of its magnets, ordered alloys and semimetals, every crystal of over 24 atoms, and those with Pr, Nd or a noble gas.", "properties": {"valence offset": {"bar": "missed, with a mean error in a change of 0.92 eV, against a bar of 0.35 and 1.76 for predicting no change", "least_change_taken_as_resolved": "0.95 eV"}, "conduction offset": {"bar": "missed, with a mean error in a change of 0.70 eV, against a bar of 0.35 and 1.42 for predicting no change", "least_change_taken_as_resolved": "0.95 eV"}}}, "known_limit": "Our DFT code often warns that a k-mesh, which is shifted off Γ, lacks the crystal's symmetry. For 107 bulk crystals with that warning, the HSE06 gaps were within 0.1 eV of VASP's. Its effect on the slabs is untested.", "warnings": ["ScAl₃N₄ is a small ordered cell, which stands for a crystal whose mixed atoms are usually disordered. Its gap and band edges may differ from a random one's by a few tenths of an eV.", "Nothing tests how far the two crystals would react in time, or whether this interface could be grown. Other faces, endings or oxygen contents can give very different values."], "substrate": {"formula": "Al5C3N", "space_group": "P6_3/mmc", "lattice_lengths_A": [3.322, 3.322, 20.757], "face": "(0001)", "cells_in_the_ending": 1, "outer_planes_before_relaxing": "AlC, Al at 2.2 Å", "on_the_relaxed_bare_face": "each element's outermost atom lies at a depth of 0.0 Å for Al, 0.2 Å for C and 8.4 Å for N", "hse06_gap_eV": 2.3, "r2scan_rvv10_gap_without_spin_orbit_coupling_eV": 1.8, "spin_orbit_coupling_included": false, "bare_ionisation_energy_eV": 4.83, "bare_electron_affinity_eV": 2.53}, "film": {"formula": "ScAl3N4", "space_group": "Cm", "lattice_lengths_A": [11.554, 3.202, 5.592], "face": "(010)", "cells_in_the_ending": 1, "outer_planes_before_relaxing": "ScAl₃N₄, ScAl₃N₄ at 1.6 Å", "on_the_relaxed_bare_face": "each element's outermost atom lies at a depth of 0.0 Å for Sc, 0.1 Å for N and 0.5 Å for Al", "note": "The lattice lengths are the unstrained crystal's, and the bare levels the strained film's.", "hse06_gap_eV": 5.04, "r2scan_rvv10_gap_without_spin_orbit_coupling_eV": 4.23, "spin_orbit_coupling_included": false, "bare_ionisation_energy_eV": 6.07, "bare_electron_affinity_eV": 1.03}, "fit": "1 cell of ScAl₃N₄(010) on 6 of Al₅C₃N(0001), with [001] along [1-100], in 57.4 Å² and 204 atoms; the film is strained by +2.9% and −1.4% in the plane and −0.4% along its normal", "values": {"valence_offset_eV": -1.11, "conduction_offset_eV": 1.62, "work_of_separation_J_per_m2": 1.49, "shortest_distance_across_A": 1.9, "interface_dipole_eV": 0.13, "alignment": "straddling (type I), with the lower conduction edge in Al₅C₃N and the higher valence edge in Al₅C₃N"}, "standard_errors": {}, "definitions": {"valence_offset_eV": "The film's valence edge less the substrate's.", "conduction_offset_eV": "The film's conduction edge less the substrate's.", "work_of_separation_J_per_m2": "The energy to part the interface into two relaxed slabs, with the film still strained.", "shortest_distance_across_A": "The shortest distance between an atom of the substrate and one of the film.", "interface_dipole_eV": "How far joining raises the film's levels against the substrate's, from where a common vacuum level puts them."}, "search": ["the learned potential PET-MAD, with D3's dispersion, relaxed 32 placings of 2 pairs of endings, and has a work of separation of 1.51 J/m² for this one", "Al₅C₃N ends, before relaxing and in one cell of its face, in AlC, Al at 2.2 Å", "ScAl₃N₄ ends, before relaxing and in one cell of its face, in ScAl₃N₄, ScAl₃N₄ at 1.6 Å", "ScAl₃N₄'s indices are on its ordered cell's axes, and its (010) is the (11-20) face of its parent wurtzite"], "other_endings": ["in the same DFT with Al₅C₃N ending in AlN, AlC at 2.1 Å, which ranks 0.24 J/m² behind: valence offset −1.48 eV, conduction offset +1.26 eV, dipole −0.68 eV and work of separation 1.24 J/m², with a bare ionisation energy of 5.27 eV for Al₅C₃N and N–Al nearest across (its joined cell's furthest atom, of N, moved 0.70 Å)"], "bonding": "shortest distance across 1.90 Å (N–Al, the film's atom first); contacts within 1.17 times their covalent radii and 0.7 Å of both atoms' shortest: N–Al 7.0 per nm² at 1.90–2.01 Å, Al–C 1.7 per nm² at 2.23 Å, Al–Al 3.5 per nm² at 2.56–2.57 Å, Sc–Al 1.7 per nm² at 2.63 Å, Sc–C 3.5 per nm² at 2.72–2.80 Å", "structure": {"cell_A": [[0.0, 5.754, 0.0], [-9.967, 0.0, 0.0], [0.0, 0.0, 51.84]], "symbols": "Al N Al C Al C Al C Al Al N Al C Al C Al C Al Al N Al C Al C Al C Al Al N Al C Al C Al C Al Al N Al C Al C Al C Al Al N Al C Al C Al C Al Al N Al C Al C Al C Al Al N Al C Al C Al C Al Al N Al C Al C Al C Al Al N Al C Al C Al C Al Al N Al C Al C Al C Al Al N Al C Al C Al C Al Sc Al Al Al N N N N Sc Al Al Al N N N N Sc Al Al Al N N N N Sc Al Al Al N N N N Sc Al Al Al N N N N Sc Al Al Al N N N N Sc Al Al Al N N N N Sc Al Al Al N N N N Sc Al Al Al N N N N Sc Al Al Al N N N N Sc Al Al Al N N N N Sc Al Al Al N N N N", "substrate_atoms": 108, "positions_from_the_learned_potential_A": [[-4.98, 0.96, 6.81], [-6.64, 5.75, 6.67], [-6.64, 5.75, 8.7], [-4.98, 0.96, 9.02], [-4.98, 0.96, 10.93], [-6.64, 0.0, 11.92], [-6.64, 1.92, 12.91], [-6.64, 1.92, 14.83], [-6.64, 0.0, 15.12], [-6.64, 1.92, 17.11], [-6.64, 0.0, 17.11], [-6.64, 0.0, 19.1], [-6.64, 1.92, 19.39], [-6.73, 1.96, 21.32], [-6.7, 0.02, 22.39], [-5.25, 1.14, 23.31], [-4.87, 1.0, 25.18], [-6.46, 0.05, 25.78], [-6.64, 3.83, 6.81], [-8.3, 2.87, 6.67], [-8.3, 2.87, 8.7], [-6.64, 3.83, 9.02], [-6.64, 3.84, 10.93], [-8.31, 2.88, 11.92], [-8.31, 4.8, 12.91], [-8.31, 4.8, 14.83], [-8.31, 2.88, 15.12], [-8.31, 4.8, 17.11], [-8.31, 2.88, 17.11], [-8.31, 2.88, 19.1], [-8.31, 4.8, 19.39], [-8.28, 4.84, 21.35], [-8.3, 2.88, 22.42], [-6.61, 3.84, 23.48], [-6.52, 3.77, 25.43], [-8.32, 2.97, 25.85], [-1.66, 0.96, 6.81], [-3.32, 5.75, 6.67], [-3.32, 5.75, 8.7], [-1.66, 0.96, 9.02], [-1.66, 0.96, 10.93], [-3.32, -0.0, 11.92], [-3.32, 1.92, 12.91], [-3.32, 1.92, 14.83], [-3.32, -0.0, 15.12], [-3.32, 1.92, 17.11], [-3.32, -0.0, 17.11], [-3.32, -0.0, 19.1], [-3.32, 1.92, 19.39], [-3.36, 1.81, 21.27], [-3.32, 5.73, 22.28], [-1.49, 1.01, 23.09], [-1.76, 1.0, 24.94], [-3.34, 0.04, 24.51], [-3.32, 3.83, 6.81], [-4.98, 2.87, 6.67], [-4.98, 2.87, 8.7], [-3.32, 3.83, 9.02], [-3.32, 3.84, 10.93], [-4.98, 2.88, 11.92], [-4.98, 4.8, 12.91], [-4.98, 4.8, 14.83], [-4.98, 2.88, 15.12], [-4.98, 4.8, 17.11], [-4.98, 2.88, 17.11], [-4.98, 2.88, 19.1], [-4.98, 4.8, 19.39], [-5.04, 4.82, 21.32], [-5.05, 2.87, 22.23], [-3.35, 3.69, 23.06], [-3.27, 3.95, 24.9], [-4.67, 2.91, 25.7], [-8.3, 0.96, 6.81], [-9.96, 5.75, 6.67], [-9.97, 5.75, 8.7], [-8.3, 0.96, 9.02], [-8.31, 0.96, 10.93], [0.0, 0.0, 11.92], [-0.0, 1.92, 12.91], [-0.0, 1.92, 14.83], [0.0, 0.0, 15.12], [-0.0, 1.92, 17.11], [0.0, 0.0, 17.11], [0.0, 0.0, 19.1], [-0.0, 1.92, 19.39], [-9.87, 1.95, 21.29], [-9.9, 5.74, 22.29], [-8.36, 0.92, 23.55], [-8.39, 0.89, 25.6], [-0.34, 0.02, 25.74], [-9.97, 3.83, 6.81], [-1.66, 2.87, 6.67], [-1.66, 2.87, 8.7], [-9.96, 3.83, 9.02], [-9.97, 3.84, 10.93], [-1.66, 2.88, 11.92], [-1.66, 4.8, 12.91], [-1.66, 4.8, 14.83], [-1.66, 2.88, 15.12], [-1.66, 4.8, 17.11], [-1.66, 2.88, 17.11], [-1.66, 2.88, 19.1], [-1.66, 4.8, 19.39], [-1.61, 4.75, 21.29], [-1.62, 2.86, 22.18], [-9.93, 3.86, 23.34], [-0.09, 3.81, 25.27], [-1.75, 2.87, 25.13], [-8.39, 2.78, 45.17], [-0.64, 0.98, 44.59], [-3.17, 2.48, 44.72], [-5.74, 1.08, 44.69], [-8.84, 0.84, 44.86], [-1.36, 2.64, 44.82], [-3.99, 0.94, 45.09], [-6.44, 2.72, 44.82], [-3.4, 5.57, 43.51], [-5.79, 3.67, 43.38], [-8.24, 5.6, 43.4], [-0.8, 3.72, 43.37], [-3.87, 3.54, 43.37], [-6.28, 5.58, 43.36], [-8.9, 3.84, 43.49], [-1.31, 5.58, 43.32], [-8.34, 2.72, 41.84], [-0.74, 0.76, 41.73], [-3.27, 2.67, 41.77], [-5.79, 0.83, 41.75], [-8.8, 0.68, 41.77], [-1.29, 2.68, 41.77], [-3.91, 0.91, 41.84], [-6.26, 2.72, 41.75], [-3.35, 5.58, 40.2], [-5.71, 3.63, 40.2], [-8.24, 5.54, 40.2], [-0.81, 3.69, 40.2], [-3.8, 3.55, 40.2], [-6.28, 5.54, 40.2], [-8.91, 3.8, 40.2], [-1.26, 5.58, 40.2], [-8.33, 2.7, 38.6], [-0.73, 0.75, 38.6], [-3.26, 2.66, 38.6], [-5.79, 0.81, 38.6], [-8.78, 0.67, 38.6], [-1.29, 2.66, 38.6], [-3.92, 0.92, 38.6], [-6.24, 2.7, 38.6], [-3.35, 5.58, 37.01], [-5.71, 3.63, 37.01], [-8.24, 5.54, 37.01], [-0.81, 3.69, 37.01], [-3.8, 3.55, 37.01], [-6.28, 5.54, 37.01], [-8.91, 3.8, 37.01], [-1.26, 5.58, 37.01], [-8.33, 2.7, 35.41], [-0.73, 0.75, 35.41], [-3.26, 2.66, 35.41], [-5.79, 0.81, 35.41], [-8.78, 0.67, 35.41], [-1.29, 2.66, 35.41], [-3.92, 0.92, 35.41], [-6.24, 2.7, 35.41], [-3.35, 5.58, 33.82], [-5.71, 3.63, 33.82], [-8.24, 5.54, 33.82], [-0.81, 3.69, 33.82], [-3.8, 3.55, 33.82], [-6.28, 5.54, 33.82], [-8.91, 3.8, 33.82], [-1.26, 5.58, 33.82], [-8.34, 2.69, 32.24], [-0.75, 0.75, 32.23], [-3.25, 2.66, 32.22], [-5.77, 0.81, 32.24], [-8.8, 0.67, 32.24], [-1.29, 2.66, 32.21], [-3.9, 0.91, 32.19], [-6.25, 2.7, 32.25], [-3.38, 5.57, 30.55], [-5.69, 3.63, 30.7], [-8.23, 5.53, 30.68], [-0.85, 3.71, 30.64], [-3.78, 3.52, 30.61], [-6.24, 5.55, 30.66], [-8.94, 3.81, 30.67], [-1.32, 5.59, 30.65], [-8.32, 2.64, 29.15], [-0.79, 0.76, 29.06], [-3.32, 2.68, 28.93], [-5.72, 0.86, 29.07], [-8.88, 0.67, 29.14], [-1.3, 2.68, 28.94], [-3.85, 0.88, 28.83], [-6.28, 2.68, 29.17], [-3.3, 5.51, 27.13], [-5.99, 3.84, 27.7], [-8.27, 5.64, 27.61], [-0.52, 3.77, 27.55], [-4.15, 3.6, 27.51], [-6.42, 5.64, 27.67], [-8.63, 3.79, 27.55], [-1.15, 5.49, 27.52]], "relaxed_positions_A": [[-4.98, 0.96, 6.81], [-6.64, 5.75, 6.67], [-6.64, 5.75, 8.7], [-4.98, 0.96, 9.02], [-4.98, 0.96, 10.93], [-6.64, 0.0, 11.92], [-6.64, 1.92, 12.91], [-6.64, 1.92, 14.83], [-6.64, 0.0, 15.12], [-6.64, 1.92, 17.11], [-6.64, 0.0, 17.11], [-6.64, 0.0, 19.1], [-6.64, 1.92, 19.39], [-6.73, 1.98, 21.32], [-6.69, 0.02, 22.4], [-5.25, 1.14, 23.32], [-4.87, 1.01, 25.19], [-6.46, 0.05, 25.8], [-6.64, 3.83, 6.81], [-8.3, 2.87, 6.67], [-8.3, 2.87, 8.7], [-6.64, 3.83, 9.02], [-6.64, 3.84, 10.93], [-8.31, 2.88, 11.92], [-8.31, 4.8, 12.91], [-8.31, 4.8, 14.83], [-8.31, 2.88, 15.12], [-8.31, 4.8, 17.11], [-8.31, 2.88, 17.11], [-8.31, 2.88, 19.1], [-8.31, 4.8, 19.39], [-8.28, 4.86, 21.35], [-8.3, 2.88, 22.42], [-6.61, 3.84, 23.5], [-6.51, 3.78, 25.44], [-8.32, 2.97, 25.86], [-1.66, 0.96, 6.81], [-3.32, 5.75, 6.67], [-3.32, 5.75, 8.7], [-1.66, 0.96, 9.02], [-1.66, 0.96, 10.93], [-3.32, 0.0, 11.92], [-3.32, 1.92, 12.91], [-3.32, 1.92, 14.83], [-3.32, 0.0, 15.12], [-3.32, 1.92, 17.11], [-3.32, 0.0, 17.11], [-3.32, 0.0, 19.1], [-3.32, 1.92, 19.39], [-3.36, 1.81, 21.27], [-3.31, 5.73, 22.28], [-1.5, 1.01, 23.11], [-1.76, 1.02, 24.96], [-3.34, 0.05, 24.54], [-3.32, 3.83, 6.81], [-4.98, 2.87, 6.67], [-4.98, 2.87, 8.7], [-3.32, 3.83, 9.02], [-3.32, 3.84, 10.93], [-4.98, 2.88, 11.92], [-4.98, 4.8, 12.91], [-4.98, 4.8, 14.83], [-4.98, 2.88, 15.12], [-4.98, 4.8, 17.11], [-4.98, 2.88, 17.11], [-4.98, 2.88, 19.1], [-4.98, 4.8, 19.39], [-5.04, 4.82, 21.33], [-5.04, 2.88, 22.23], [-3.35, 3.71, 23.07], [-3.26, 3.96, 24.91], [-4.66, 2.92, 25.7], [-8.3, 0.96, 6.81], [-9.96, 5.75, 6.67], [-9.97, 5.75, 8.7], [-8.3, 0.96, 9.02], [-8.31, 0.96, 10.93], [0.0, 0.0, 11.92], [0.0, 1.92, 12.91], [0.0, 1.92, 14.83], [0.0, 0.0, 15.12], [0.0, 1.92, 17.11], [0.0, 0.0, 17.11], [0.0, 0.0, 19.1], [0.0, 1.92, 19.39], [-9.87, 1.95, 21.3], [-9.9, 5.75, 22.31], [-8.36, 0.93, 23.59], [-8.39, 0.89, 25.64], [-0.34, 0.03, 25.76], [-9.97, 3.83, 6.81], [-1.66, 2.87, 6.67], [-1.66, 2.87, 8.7], [-9.96, 3.83, 9.02], [-9.97, 3.84, 10.93], [-1.66, 2.88, 11.92], [-1.66, 4.8, 12.91], [-1.66, 4.8, 14.83], [-1.66, 2.88, 15.12], [-1.66, 4.8, 17.11], [-1.66, 2.88, 17.11], [-1.66, 2.88, 19.1], [-1.66, 4.8, 19.39], [-1.61, 4.75, 21.29], [-1.62, 2.86, 22.18], [-9.92, 3.86, 23.35], [-0.09, 3.82, 25.27], [-1.74, 2.88, 25.14], [-8.38, 2.77, 45.19], [-0.64, 0.97, 44.61], [-3.17, 2.47, 44.74], [-5.74, 1.07, 44.72], [-8.84, 0.83, 44.89], [-1.36, 2.63, 44.84], [-3.99, 0.93, 45.12], [-6.44, 2.71, 44.84], [-3.4, 5.56, 43.54], [-5.79, 3.66, 43.4], [-8.24, 5.59, 43.43], [-0.8, 3.71, 43.4], [-3.87, 3.53, 43.4], [-6.28, 5.57, 43.39], [-8.9, 3.83, 43.51], [-1.31, 5.57, 43.35], [-8.34, 2.71, 41.87], [-0.74, 0.75, 41.76], [-3.26, 2.66, 41.8], [-5.78, 0.82, 41.77], [-8.79, 0.67, 41.79], [-1.29, 2.67, 41.8], [-3.9, 0.9, 41.86], [-6.26, 2.71, 41.78], [-3.34, 5.57, 40.22], [-5.71, 3.62, 40.22], [-8.24, 5.53, 40.22], [-0.81, 3.68, 40.22], [-3.8, 3.54, 40.22], [-6.27, 5.53, 40.22], [-8.9, 3.79, 40.22], [-1.26, 5.57, 40.22], [-8.33, 2.69, 38.62], [-0.73, 0.74, 38.62], [-3.26, 2.65, 38.62], [-5.79, 0.8, 38.62], [-8.78, 0.66, 38.62], [-1.29, 2.65, 38.62], [-3.92, 0.91, 38.62], [-6.24, 2.69, 38.62], [-3.34, 5.57, 37.03], [-5.71, 3.62, 37.03], [-8.24, 5.53, 37.03], [-0.81, 3.68, 37.03], [-3.8, 3.54, 37.03], [-6.27, 5.53, 37.03], [-8.9, 3.79, 37.03], [-1.26, 5.57, 37.03], [-8.33, 2.69, 35.43], [-0.73, 0.74, 35.43], [-3.26, 2.65, 35.43], [-5.79, 0.8, 35.43], [-8.78, 0.66, 35.44], [-1.29, 2.65, 35.43], [-3.92, 0.91, 35.44], [-6.24, 2.69, 35.43], [-3.34, 5.57, 33.84], [-5.71, 3.62, 33.84], [-8.24, 5.53, 33.84], [-0.81, 3.68, 33.84], [-3.8, 3.54, 33.84], [-6.27, 5.53, 33.84], [-8.9, 3.79, 33.84], [-1.26, 5.57, 33.84], [-8.35, 2.69, 32.26], [-0.75, 0.73, 32.24], [-3.24, 2.65, 32.24], [-5.77, 0.8, 32.27], [-8.8, 0.66, 32.26], [-1.29, 2.65, 32.23], [-3.9, 0.9, 32.21], [-6.25, 2.68, 32.28], [-3.39, 5.56, 30.56], [-5.69, 3.62, 30.71], [-8.22, 5.53, 30.69], [-0.84, 3.7, 30.65], [-3.79, 3.5, 30.63], [-6.23, 5.54, 30.68], [-8.93, 3.81, 30.68], [-1.33, 5.57, 30.67], [-8.34, 2.64, 29.15], [-0.8, 0.74, 29.08], [-3.31, 2.67, 28.95], [-5.72, 0.86, 29.09], [-8.88, 0.66, 29.16], [-1.29, 2.67, 28.96], [-3.84, 0.87, 28.85], [-6.29, 2.67, 29.18], [-3.31, 5.5, 27.15], [-5.98, 3.83, 27.72], [-8.26, 5.63, 27.62], [-0.54, 3.77, 27.56], [-4.14, 3.59, 27.53], [-6.41, 5.63, 27.69], [-8.64, 3.79, 27.56], [-1.18, 5.48, 27.54]], "largest_force_eV_per_A": 0.016}, "run_times": ["structure search with the learned potential PET-MAD and D3 (204 atoms): 638 s on 16 vCPUs (AMD EPYC).", "r²SCAN+rVV10 potentials and edges of a bulk crystal in our DFT code, 2 runs (8 to 18 atoms): 4 to 10 s each on 16 vCPUs (AMD EPYC).", "HSE06 band edges of a bulk crystal in our DFT code, 2 runs (8 to 18 atoms): 8 s each on 16 vCPUs (AMD EPYC).", "r²SCAN+rVV10 relaxation of a slab in our DFT code, 5 runs (96 to 204 atoms): 51 to 298 s each on 16 vCPUs (AMD EPYC).", "r²SCAN+rVV10 single point of a slab in our DFT code, 5 runs (96 to 204 atoms): 22 to 143 s each on 16 vCPUs (AMD EPYC)."]}